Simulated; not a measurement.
{"property": "how strain changes a point defect's energies", "host": "diamond", "formula": "C", "defect": "N on a site of C", "symbol": "N_C", "method": "Plane-wave PAW DFT, in a supercell of 256 sites with one k-point away from Γ, Gaussian smearing of 0.01 eV and no symmetry, at 0 K and without vibrations, dispersion or spin–orbit coupling. Each charge starts from its own lowest site, structure and spin, which a search of many sites, rebonded shapes and random moves had found in r²SCAN and HSE06, without strain and with an older build. HSE06 relaxed the atoms to 0.005 eV/Å without strain, and to 0.01 at each strain of the series. DD-r²SCAN and r²SCAN each moved the atoms again, without strain. Each method has its own lattice and elastic constants, and its cutoff's middle is 510 eV in HSE06, 570 eV in DD-r²SCAN and 570 eV in r²SCAN. DD-r²SCAN is a dielectric-dependent global hybrid on r²SCAN, whose 17.3% of exact exchange is the inverse of r²SCAN's optical permittivity. G₀W₀ gives only the slope of the host's gap, on r²SCAN's orbitals and lattice and among 6×6×6 k-points. Each relaxed cell was searched for lower electronic states, with an open shell's net spin held. A strained one starts from the unstrained structure and magnetic order, so another form may come lower under strain. Dipoles come from the stress less the perfect supercell's, averaged over the defect's own symmetry. Charged formation energies have Kumagai and Oba's correction, with r²SCAN's static permittivity and its slope in the strain. Their dipoles take the band edge's own slope, in place of the program's estimated offset.", "known_error": "Against measurements, and as a share of their mean size, HSE06 missed the volumes of 12 dopants in Si, Ge, GaAs and diamond by 20% on average, the pressure shifts of 16 levels in Si, Ge, GaAs and InP by 19%, and the traceless dipoles of 6 defects in Si and diamond by 26%, with every clear sign right. Most of those levels' shifts are largely the band's own. No other host was checked, and so no oxide or nitride.", "definitions": "Strain and stress are positive in tension. The conventional cell's a lies along x and its b in the plane of x and y, and tensors are listed as xx, yy, zz, yz, xz and xy. The elastic dipole is minus the formation energy's slope in the strain, with the atoms' chemical potentials fixed. The relaxation volume is that energy's slope in the pressure, where 1 Å³ is 6.24 meV/GPa. It's the crystal's change of volume at a fixed number of sites. An atom's listed neighbours are only its nearest, and may leave out bonds that are over about a tenth longer. A charged defect's values depend on where its electrons go, and have the Fermi level tied to the valence band's top unless they name the conduction band. Where a strain splits either edge, dipoles and slopes take its mean, while the series takes the highest valence state and the lowest conduction one. Under biaxial strain the crystal is a film on the named plane with a free face, and under uniaxial stress a bar along the named direction with free sides, both by linear elasticity. Slopes are for the printed orientation under each equivalent plane or direction. The series takes at each sign the one that lowers the energy most, as if the defect could turn. Each charge is oriented and turned by itself, so the difference of two charges' printed slopes needn't be a level's.", "notes": [], "host_crystal": {"space_group": "Fd-3m", "a_b_c_Å": {"HSE06": [3.546, 3.546, 3.546], "DD-r²SCAN": [3.546, 3.546, 3.546], "r²SCAN": [3.56, 3.56, 3.56]}, "volume_per_atom_Å3": {"HSE06": 5.57, "DD-r²SCAN": 5.57, "r²SCAN": 5.64}, "bulk_modulus_GPa": {"HSE06": 470, "DD-r²SCAN": 471, "r²SCAN": 451}, "elastic_constants_in_HSE06_GPa": {"C11": 1138, "C12": 137, "C44": 609}, "band_gap_eV": {"HSE06": 5.33, "DD-r²SCAN": 5.62, "r²SCAN": 4.36}, "gap_under_pressure_meV_per_GPa": {"HSE06": 5.3, "DD-r²SCAN": 5.5, "r²SCAN": 5.2, "G₀W₀": 6.2}, "dipole_to_add_per_unit_charge_for_the_conduction_band_in_HSE06_eV": [2.5, 2.5, 2.5, 0.0, 0.0, 0.0]}, "states": [{"charge": 1, "net_spin_μB": 0, "structure_in_HSE06": {"point_group_within_0.04_Å": "-43m", "in_words": "One N has 4 C at 1.54 Å, and lies on a site of C, which in the perfect crystal has 4 neighbours at a mean 1.53 Å.", "nearest_atoms_Å": ["N 0.00 0.00 0.00", "C 0.89 -0.89 -0.89", "C -0.89 0.89 -0.89", "C -0.89 -0.89 0.89", "C 0.89 0.89 0.89"]}, "Bader_charges_and_volumes_in_HSE06": "N -0.94 e and 6.9 Å³", "elastic_dipole_eV": {"HSE06": [-1.0, -1.0, -1.0, 0.0, 0.0, 0.0], "DD-r²SCAN": [-0.9, -0.9, -0.9, 0.0, 0.0, 0.0], "r²SCAN": [-0.5, -0.5, -0.5, 0.0, 0.0, 0.0]}, "relaxation_volume_Å3": {"HSE06": -0.3, "DD-r²SCAN": -0.3, "r²SCAN": -0.2}, "relaxation_volume_with_the_Fermi_level_at_the_conduction_band_Å3": {"HSE06": 0.5, "DD-r²SCAN": 0.6, "r²SCAN": 0.7}, "slopes_of_the_formation_energy": {"meV_per_%_of_biaxial_strain": {"(0 0 1), (0 1 0), (1 0 0)": {"HSE06": 17, "DD-r²SCAN": 15, "r²SCAN": 9}}, "meV_per_%_of_strain_under_uniaxial_stress": {"[1 1 0], [1 -1 0], [1 0 -1], [0 1 1], [1 0 1], [0 1 -1]": {"HSE06": 8, "DD-r²SCAN": 8, "r²SCAN": 4}}}}, {"charge": 0, "net_spin_μB": 1, "structure_in_HSE06": {"point_group_within_0.04_Å": "3m", "in_words": "One N has 3 C at 1.46 Å, and lies 0.23 Å from a site of C, which in the perfect crystal has 4 neighbours at a mean 1.53 Å. The largest moments, in μB, are 0.45 on C and 0.18 on N.", "nearest_atoms_Å": ["N 0.00 0.00 0.00", "C 0.97 -0.77 -0.77", "C -0.77 0.97 -0.77", "C -0.77 -0.77 0.97", "C 1.17 1.17 1.17"]}, "Bader_charges_and_volumes_in_HSE06": "N -1.04 e and 7.2 Å³", "elastic_dipole_eV": {"HSE06": [4.4, 4.4, 4.4, 7.9, 7.9, 7.9], "DD-r²SCAN": [4.5, 4.5, 4.5, 8.1, 8.1, 8.1], "r²SCAN": [4.5, 4.5, 4.5, 7.9, 7.9, 7.9]}, "relaxation_volume_Å3": {"HSE06": 1.5, "DD-r²SCAN": 1.5, "r²SCAN": 1.6}, "slopes_of_the_formation_energy": {"meV_per_%_of_biaxial_strain": {"(0 0 1), (0 1 0), (1 0 0)": {"HSE06": -78, "DD-r²SCAN": -81, "r²SCAN": -79}}, "meV_per_%_of_strain_under_uniaxial_stress": {"[1 1 0], [0 1 1], [1 0 1]": {"HSE06": -119, "DD-r²SCAN": -122, "r²SCAN": -119}, "[1 -1 0], [1 0 -1], [0 1 -1]": {"HSE06": 41, "DD-r²SCAN": 42, "r²SCAN": 41}}}}, {"charge": -1, "net_spin_μB": 0, "structure_in_HSE06": {"point_group_within_0.04_Å": "3m", "in_words": "One N has 3 C at 1.43 Å, and lies 0.37 Å from a site of C, which in the perfect crystal has 4 neighbours at a mean 1.53 Å.", "nearest_atoms_Å": ["N 0.00 0.00 0.00", "C 1.03 -0.70 -0.70", "C -0.70 -0.70 1.03", "C -0.70 1.03 -0.70"]}, "Bader_charges_and_volumes_in_HSE06": "N -1.14 e and 7.1 Å³", "elastic_dipole_eV": {"HSE06": [6.9, 6.9, 6.9, 11.4, 11.4, 11.4], "DD-r²SCAN": [7.0, 7.0, 7.0, 11.7, 11.7, 11.7], "r²SCAN": [6.8, 6.8, 6.8, 11.3, 11.3, 11.3]}, "relaxation_volume_Å3": {"HSE06": 2.4, "DD-r²SCAN": 2.4, "r²SCAN": 2.4}, "relaxation_volume_with_the_Fermi_level_at_the_conduction_band_Å3": {"HSE06": 1.5, "DD-r²SCAN": 1.5, "r²SCAN": 1.6}, "slopes_of_the_formation_energy": {"meV_per_%_of_biaxial_strain": {"(0 0 1), (0 1 0), (1 0 0)": {"HSE06": -122, "DD-r²SCAN": -125, "r²SCAN": -122}}, "meV_per_%_of_strain_under_uniaxial_stress": {"[1 1 0], [0 1 1], [1 0 1]": {"HSE06": -176, "DD-r²SCAN": -180, "r²SCAN": -175}, "[1 -1 0], [1 0 -1], [0 1 -1]": {"HSE06": 55, "DD-r²SCAN": 56, "r²SCAN": 54}}}}], "levels": [{"transition": "(+1/0)", "above_the_valence_band_eV": {"HSE06": 3.5, "DD-r²SCAN": 3.49, "r²SCAN": 2.8}, "growth_of_its_distance_from_the_valence_band_meV_per_GPa": {"HSE06": 11, "DD-r²SCAN": 11, "r²SCAN": 11}, "growth_of_its_distance_from_the_conduction_band_meV_per_GPa": {"HSE06": -6, "DD-r²SCAN": -6, "r²SCAN": -6}}, {"transition": "(0/-1)", "above_the_valence_band_eV": {"HSE06": 4.61, "DD-r²SCAN": 4.83, "r²SCAN": 4.05}, "growth_of_its_distance_from_the_valence_band_meV_per_GPa": {"HSE06": 5, "DD-r²SCAN": 5, "r²SCAN": 5}, "growth_of_its_distance_from_the_conduction_band_meV_per_GPa": {"HSE06": 0, "DD-r²SCAN": 0, "r²SCAN": 0}}], "agreement_of_the_methods": "Each of the defect's volumes and slopes has 3 methods. Of the 14 that aren't close to zero, they agree on every sign, and their range is a median 3% of the largest size. They agree on the order of the charges' volumes.", "series_in_HSE06": {"hydrostatic_pressure": {"volume_change_%": [-1.5, 0.0, 1.5], "pressure_GPa": [7.27, 0.0, -6.85], "band_gap_eV": [5.366, 5.328, 5.291], "charge_+1": {"change_in_formation_energy_meV": [-14, 0, 14], "the_same_at_the_conduction_band_meV": [24, 0, -23], "mean_distance_from_N_to_its_4_nearest_C_Å": [1.536, 1.545, 1.553]}, "charge_0": {"change_in_formation_energy_meV": [66, 0, -66], "mean_distance_from_N_to_its_3_nearest_C_Å": [1.457, 1.463, 1.469]}, "charge_-1": {"change_in_formation_energy_meV": [104, 0, -103], "mean_distance_from_N_to_its_3_nearest_C_Å": [1.425, 1.432, 1.438]}, "(+1/0)_above_the_valence_band_eV": [3.583, 3.503, 3.423], "(0/-1)_above_the_valence_band_eV": [4.652, 4.614, 4.577]}, "biaxial_strain_on_(0 0 1)_unless_another_is_named": {"strain_%": [-2.0, -1.0, 0.0, 1.0, 2.0], "stress_GPa": [-26.73, -12.88, 0.0, 11.97, 23.08], "volume_change_per_unit_strain": 1.76, "band_gap_eV": [5.069, 5.2, 5.328, 4.952, 4.591], "rise_of_the_valence_top_beyond_its_mean_slope_meV": [146, 69, 0, 130, 254], "what_spin–orbit_coupling_would_add_to_that_rise_meV": [0, 0, 0, -5, -5], "charge_+1": {"change_in_formation_energy_meV": [106, 51, 0, 144, 280], "the_same_at_the_conduction_band_meV": [-153, -77, 0, -232, -457], "mean_distance_from_N_to_its_4_nearest_C_Å": [1.524, 1.535, 1.545, 1.555, 1.566]}, "charge_0": {"change_in_formation_energy_meV": [137, 73, 0, -82, -174], "mean_distance_from_N_to_its_3_nearest_C_Å": [1.448, 1.456, 1.463, 1.471, 1.478]}, "charge_-1": {"change_in_formation_energy_meV": [65, 44, 0, -259, -530], "mean_distance_from_N_to_its_3_nearest_C_Å": [1.418, 1.425, 1.432, 1.439, 1.446]}, "(+1/0)_above_the_valence_band_eV": [3.534, 3.525, 3.503, 3.276, 3.05], "(0/-1)_above_the_valence_band_eV": [4.542, 4.585, 4.614, 4.437, 4.258]}, "uniaxial_stress_along_[1 1 0]_unless_another_is_named": {"strain_%": [-1.0, 0.0, 1.0], "stress_GPa": [-12.67, 0.0, 11.93], "volume_change_per_unit_strain": 0.87, "band_gap_eV": [5.247, 5.328, 5.13], "rise_of_the_valence_top_beyond_its_mean_slope_meV": [52, 0, 63], "what_spin–orbit_coupling_would_add_to_that_rise_meV": [-4, 0, -4], "charge_+1": {"change_in_formation_energy_meV": [43, 0, 70], "the_same_at_the_conduction_band_meV": [-38, 0, -128], "mean_distance_from_N_to_its_4_nearest_C_Å": [1.54, 1.545, 1.55]}, "charge_0": {"direction": ["[1 -1 0]", null, "[1 1 0]"], "change_in_formation_energy_meV": [-42, 0, -123], "mean_distance_from_N_to_its_3_nearest_C_Å": [1.458, 1.463, 1.465]}, "charge_-1": {"direction": ["[1 -1 0]", null, "[1 1 0]"], "change_in_formation_energy_meV": [-109, 0, -247], "mean_distance_from_N_to_its_3_nearest_C_Å": [1.426, 1.432, 1.433]}, "(+1/0)_above_the_valence_band_eV": [3.418, 3.503, 3.31], "(0/-1)_above_the_valence_band_eV": [4.547, 4.614, 4.49]}}, "run_times": ["HSE06 relaxation and search for lower states of the perfect supercell, in the DFT code (256 atoms): 982 s on 8 vCPUs (AMD EPYC).", "HSE06 relaxation and search for lower states, in the DFT code, 3 runs (256 atoms): 24 to 36 s each on one H200.", "HSE06 relaxations and searches for lower states under strain of the perfect supercell, in the DFT code, 4 runs (256 atoms): 34 to 77 s each on one H200.", "HSE06 relaxations and searches for lower states under strain, in the DFT code, 3 runs (256 atoms): 136 to 180 s each on one H200.", "DD-r²SCAN relaxation and search for lower states of the perfect supercell, in the DFT code (256 atoms): 31 s on one H200.", "DD-r²SCAN relaxation and search for lower states, in the DFT code, 3 runs (256 atoms): 33 to 38 s each on one H200.", "r²SCAN relaxation and search for lower states of the perfect supercell, in the DFT code (256 atoms): 198 s on 8 vCPUs (AMD EPYC).", "r²SCAN relaxation and search for lower states, in the DFT code, 3 runs (256 atoms): 86 to 119 s each on 8 vCPUs (AMD EPYC)."]}